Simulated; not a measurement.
{"material": "P6₃mc ZnS(10-10) [4H polytype] on Pm-3m KTaO₃(100)", "family": "junctions of semiconductors and insulators", "design": {"substrate": "KTaO3", "film": "ZnS P6_3mc", "fit": 1}, "method": "One abrupt interface between two stoichiometric slabs in vacuum, at 0 K, with the film strained to the substrate. Indices are on the axes of each space group's standard setting. Each crystal was relaxed beforehand in r²SCAN+rVV10 in VASP. The learned potential PET-MAD ranked its faces and endings, and with D3 chose the arrangement, and but for magnetic metals and some other magnets set the film's thinning and inner displacements and each slab's far face, which DFT holds as they are. r²SCAN+rVV10 in our DFT code (PAW, 480 eV, dipole correction) relaxed up to 6 Å on each side of the interface, and the same atoms of each slab alone, for up to three pairs of endings. The values are those of the pair with the highest work of separation less the cost of its two cuts, which is the potential's less what the bare slabs gain in DFT. Band edges are those of the unstrained bulk crystals in HSE06, plus any spin–orbit shift from r²SCAN in VASP, lined up by the atoms' potentials in each slab's middle, and followed to the interface along any field there.", "check_against_measurements": {"summary": "The valence offsets were compared with published measurements on 103 pairs, whatever face was measured, and the conduction offsets on 40, many of them derived from measured gaps. They were 0.91 and 0.93 eV off (root mean square). Half of the valence offsets were within 0.38 eV, but 19 missed by over 1 eV, and the worst by 3.9 eV. Sorted afterwards, those with a face that is said to be made neutral by a partly filled plane, or with a warning of a field, did no better than predicting no change, and those with a gap of over 6 eV were about 1.2 eV off. The work and the dipole are unchecked. About a fifth of the library was added after this comparison: most of its magnets, ordered alloys and semimetals, every crystal of over 24 atoms, and those with Pr, Nd or a noble gas.", "properties": {"valence offset": {"bar": "missed, with a mean error in a change of 0.92 eV, against a bar of 0.35 and 1.76 for predicting no change", "least_change_taken_as_resolved": "0.95 eV"}, "conduction offset": {"bar": "missed, with a mean error in a change of 0.70 eV, against a bar of 0.35 and 1.42 for predicting no change", "least_change_taken_as_resolved": "0.95 eV"}}}, "warnings": ["Nothing tests how far the two crystals would react in time, or whether this interface could be grown. Other faces, endings or oxygen contents can give very different values."], "caution": "Some of these results are doubtful; see the notes after them.", "substrate": {"formula": "KTaO3", "space_group": "Pm-3m", "lattice_lengths_A": [3.982, 3.982, 3.982], "face": "(100)", "cells_in_the_ending": 2, "outer_planes_before_relaxing": "KO, Ta₂O₄ at 2.0 Å", "on_the_relaxed_bare_face": "each element's outermost atom lies at a depth of 0.0 Å for K, 0.1 Å for O and 1.9 Å for Ta", "hse06_gap_eV": 3.43, "r2scan_rvv10_gap_without_spin_orbit_coupling_eV": 2.63, "spin_orbit_coupling_included": true, "bare_ionisation_energy_eV": 5.55, "bare_electron_affinity_eV": 2.12}, "film": {"formula": "ZnS", "space_group": "P6_3mc", "lattice_lengths_A": [3.796, 3.796, 12.425], "face": "(10-10)", "cells_in_the_ending": 1, "outer_planes_before_relaxing": "ZnS, Zn₂S₂ at 1.1 Å, ZnS at 2.2 Å", "on_the_relaxed_bare_face": "each element's outermost atom lies at a depth of 0.0 Å for S and 0.7 Å for Zn", "note": "The lattice lengths are the unstrained crystal's, and the bare levels the strained film's.", "hse06_gap_eV": 3.44, "r2scan_rvv10_gap_without_spin_orbit_coupling_eV": 2.73, "spin_orbit_coupling_included": true, "bare_ionisation_energy_eV": 6.77, "bare_electron_affinity_eV": 3.33}, "fit": "2 cells of ZnS(10-10) on 6 of KTaO₃(100), with [1-210] along [001], in 95.1 Å² and 246 atoms; the film is strained by +4.9% and −3.9% in the plane and −0.8% along its normal", "values": {"valence_offset_eV": 0.59, "conduction_offset_eV": 0.6, "work_of_separation_J_per_m2": 0.41, "shortest_distance_across_A": 1.89, "interface_dipole_eV": 1.81, "alignment": "staggered (type II), with the lower conduction edge in KTaO₃ and the higher valence edge in ZnS"}, "standard_errors": {}, "definitions": {"valence_offset_eV": "The film's valence edge less the substrate's.", "conduction_offset_eV": "The film's conduction edge less the substrate's.", "work_of_separation_J_per_m2": "The energy to part the interface into two relaxed slabs, with the film still strained.", "shortest_distance_across_A": "The shortest distance between an atom of the substrate and one of the film.", "interface_dipole_eV": "How far joining raises the film's levels against the substrate's, from where a common vacuum level puts them."}, "search": ["the learned potential PET-MAD, with D3's dispersion, relaxed 32 placings, and has a work of separation of 0.42 J/m² for this one", "KTaO₃(100) is made neutral by a partly filled outer plane, and ends, before relaxing and in 2 cells of its face, in KO, Ta₂O₄ at 2.0 Å", "ZnS ends, before relaxing and in one cell of its face, in ZnS, Zn₂S₂ at 1.1 Å, ZnS at 2.2 Å", "this ZnS is the 4H polytype, with four planes of anions to a repeat"], "other_endings": [], "bonding": "shortest distance across 1.89 Å (Zn–O, the film's atom first); contacts within 1.17 times their covalent radii and 0.7 Å of both atoms' shortest: Zn–O 1.1 per nm² at 1.89 Å, S–K 4.2 per nm² at 3.03–3.38 Å, Zn–K 2.1 per nm² at 3.50–3.80 Å", "structure": {"cell_A": [[0.0, 7.964, 0.0], [-11.946, -3.982, 0.0], [0.0, 0.0, 56.0]], "symbols": "K O Ta O O Ta O O K O K O Ta O O Ta O O K O K O Ta O O Ta O O K O K O Ta O O Ta O O K O K O Ta O O Ta O O K O K O Ta O O Ta O O K O K O Ta O O Ta O O K O K O Ta O O Ta O O K O K O Ta O O Ta O O K O K O Ta O O Ta O O K O K O Ta O O Ta O O K O K O Ta O O Ta O O K O K O Ta O O Ta O O K O K O Ta O O Ta O O K O K O Ta O O Ta O O K O Zn S Zn Zn S S Zn S Zn S Zn Zn S S Zn S Zn S Zn Zn S S Zn S Zn S Zn Zn S S Zn S Zn S Zn Zn S S Zn S Zn S Zn Zn S S Zn S Zn S Zn Zn S S Zn S Zn S Zn Zn S S Zn S Zn S Zn Zn S S Zn S Zn S Zn Zn S S Zn S Zn S Zn Zn S S Zn S Zn S Zn Zn S S Zn S", "substrate_atoms": 150, "positions_from_the_learned_potential_A": [[-7.97, 0.0, 7.52], [-9.95, -1.99, 7.66], [-9.95, -1.99, 9.44], [-7.91, -1.97, 9.59], [-5.95, 4.03, 9.59], [-9.95, 1.99, 9.86], [-8.02, 1.97, 9.58], [-9.98, 3.93, 9.58], [-7.96, -0.0, 11.68], [-9.96, -1.99, 11.75], [-7.96, 3.98, 11.66], [-9.95, 1.99, 11.7], [-9.96, -1.99, 13.71], [-7.96, -1.99, 13.71], [-5.97, 3.98, 13.71], [-9.96, 1.99, 13.71], [-7.96, 1.99, 13.71], [-9.96, 3.98, 13.71], [-7.96, -0.0, 15.7], [-9.96, -1.99, 15.7], [-7.96, 3.98, 15.7], [-9.96, 1.99, 15.7], [-9.96, -1.99, 17.69], [-7.96, -1.99, 17.69], [-5.97, 3.98, 17.69], [-9.96, 1.99, 17.69], [-7.96, 1.99, 17.69], [-9.96, 3.98, 17.69], [-7.96, -0.0, 19.68], [-9.96, -1.99, 19.68], [-7.96, 3.98, 19.68], [-9.96, 1.99, 19.68], [-9.96, -1.99, 21.68], [-7.96, -1.99, 21.68], [-5.97, 3.98, 21.68], [-9.96, 1.99, 21.68], [-7.96, 1.99, 21.68], [-9.96, 3.98, 21.68], [-7.97, 0.01, 23.72], [-9.98, -1.99, 23.67], [-7.96, 3.98, 23.7], [-9.96, 1.99, 23.63], [-9.94, -1.98, 25.52], [-8.02, -2.01, 25.7], [-5.98, 3.93, 25.75], [-9.94, 2.01, 25.95], [-7.9, 2.02, 25.79], [-9.94, 4.04, 25.79], [-7.84, 3.9, 27.98], [-9.97, 2.0, 27.72], [-0.01, 0.0, 7.52], [-1.99, 5.97, 7.66], [-1.99, 5.97, 9.44], [-11.89, 2.01, 9.59], [-9.93, 0.05, 9.59], [-1.99, 1.99, 9.86], [-0.05, 1.97, 9.58], [-2.01, 3.93, 9.58], [-11.94, 3.98, 11.68], [-1.99, 5.97, 11.75], [-11.95, -0.0, 11.66], [-1.99, 1.99, 11.7], [-1.99, 5.97, 13.71], [-11.95, 1.99, 13.71], [-9.96, -0.0, 13.71], [-1.99, 1.99, 13.71], [0.0, 1.99, 13.71], [-1.99, 3.98, 13.71], [0.0, 0.0, 15.7], [-1.99, 5.97, 15.7], [0.0, 3.98, 15.7], [-1.99, 1.99, 15.7], [-1.99, 5.97, 17.69], [-11.95, 1.99, 17.69], [-9.96, -0.0, 17.69], [-1.99, 1.99, 17.69], [0.0, 1.99, 17.69], [-1.99, 3.98, 17.69], [0.0, 0.0, 19.68], [-1.99, 5.97, 19.68], [0.0, 3.98, 19.68], [-1.99, 1.99, 19.68], [-1.99, 5.97, 21.68], [-11.95, 1.99, 21.68], [-9.96, -0.0, 21.68], [-1.99, 1.99, 21.68], [0.0, 1.99, 21.68], [-1.99, 3.98, 21.68], [-11.93, 3.97, 23.73], [-1.99, 5.98, 23.68], [-11.93, 0.02, 23.71], [-1.99, 1.99, 23.7], [-1.99, 5.97, 25.53], [-0.05, 5.96, 25.8], [-9.98, -0.05, 25.8], [-1.98, 1.99, 25.88], [-11.91, -1.97, 25.78], [-1.96, 4.03, 25.8], [-11.87, 0.04, 27.84], [-1.91, 2.04, 27.75], [-3.99, 3.98, 7.52], [-5.97, 1.99, 7.66], [-5.97, 1.99, 9.44], [-3.93, 2.01, 9.59], [-1.97, 0.05, 9.59], [-5.97, 5.97, 9.86], [-4.04, 5.95, 9.58], [-6.0, -0.06, 9.58], [-3.98, 3.98, 11.68], [-5.97, 1.99, 11.75], [-3.98, -0.0, 11.66], [-5.97, 5.97, 11.7], [-5.97, 1.99, 13.71], [-3.98, 1.99, 13.71], [-1.99, 0.0, 13.71], [-5.97, 5.97, 13.71], [-3.98, 5.97, 13.71], [-5.97, 0.0, 13.71], [-3.98, 3.98, 15.7], [-5.97, 1.99, 15.7], [-3.98, 0.0, 15.7], [-5.97, 5.97, 15.7], [-5.97, 1.99, 17.69], [-3.98, 1.99, 17.69], [-1.99, 0.0, 17.69], [-5.97, 5.97, 17.69], [-3.98, 5.97, 17.69], [-5.97, 0.0, 17.69], [-3.98, 3.98, 19.68], [-5.97, 1.99, 19.68], [-3.98, 0.0, 19.68], [-5.97, 5.97, 19.68], [-5.97, 1.99, 21.68], [-3.98, 1.99, 21.68], [-1.99, 0.0, 21.68], [-5.97, 5.97, 21.68], [-3.98, 5.97, 21.68], [-5.97, 0.0, 21.68], [-3.99, 3.99, 23.73], [-5.96, 1.99, 23.68], [-3.99, -0.01, 23.71], [-5.97, 5.97, 23.62], [-5.97, 1.98, 25.53], [-4.0, 1.97, 25.8], [-2.01, -0.03, 25.82], [-5.99, 5.95, 25.89], [-3.92, 5.99, 25.79], [-5.94, 0.05, 25.74], [-4.11, -0.04, 27.76], [-6.09, -2.0, 27.65], [-8.41, 4.17, 47.85], [-10.47, 4.16, 48.48], [-11.21, -1.81, 47.48], [-5.16, 2.17, 46.79], [-1.53, 2.17, 47.4], [-7.33, 2.17, 47.37], [-1.86, 0.18, 46.32], [-4.29, 0.18, 46.23], [-8.13, 2.18, 45.06], [-10.4, 2.17, 45.15], [-11.01, 0.18, 44.05], [-5.04, 4.16, 44.01], [-1.37, 4.17, 44.03], [-7.34, 4.17, 44.09], [-2.03, 2.18, 43.01], [-4.34, 2.17, 43.04], [-8.01, 4.17, 41.85], [-10.31, 4.16, 41.82], [-10.99, -1.82, 40.78], [-5.02, 2.17, 40.82], [-1.35, 2.18, 40.79], [-7.32, 2.18, 40.81], [-2.03, 0.19, 39.75], [-4.34, 0.18, 39.78], [-8.01, 2.18, 38.59], [-10.31, 2.17, 38.56], [-10.99, 0.17, 37.52], [-5.02, 4.16, 37.55], [-1.35, 4.17, 37.53], [-7.32, 4.17, 37.55], [-2.03, 2.18, 36.48], [-4.34, 2.17, 36.52], [-8.01, 4.17, 35.33], [-10.31, 4.16, 35.3], [-11.0, -1.81, 34.32], [-5.05, 2.18, 34.32], [-1.35, 2.17, 34.24], [-7.36, 2.18, 34.32], [-2.13, 0.23, 33.18], [-4.41, 0.2, 33.28], [-7.89, 2.14, 32.04], [-10.31, 2.19, 32.09], [-11.18, 0.18, 31.56], [-5.21, 4.13, 31.0], [-1.36, 4.08, 30.85], [-7.49, 4.17, 31.04], [-2.41, 2.18, 29.59], [-4.62, 2.16, 29.91], [-8.41, 0.18, 47.85], [-10.47, 0.18, 48.48], [-11.21, 2.17, 47.48], [-5.16, 6.16, 46.79], [-1.53, 6.15, 47.4], [-7.33, -1.81, 47.37], [-1.86, 4.16, 46.32], [-4.29, 4.16, 46.23], [-8.13, -1.81, 45.06], [-10.4, -1.81, 45.15], [-11.01, 4.16, 44.05], [-5.04, 0.18, 44.01], [-1.37, 0.19, 44.03], [-7.34, 0.19, 44.09], [-2.03, 6.16, 43.01], [-4.34, 6.15, 43.04], [-8.01, 0.19, 41.85], [-10.31, 0.18, 41.82], [-10.99, 2.17, 40.78], [-5.02, 6.15, 40.82], [-1.35, 6.16, 40.79], [-7.32, -1.8, 40.81], [-2.03, 4.17, 39.75], [-4.34, 4.16, 39.78], [-8.01, -1.8, 38.59], [-10.31, -1.81, 38.56], [-10.99, 4.16, 37.52], [-5.02, 0.17, 37.55], [-1.35, 0.19, 37.53], [-7.32, 0.19, 37.55], [-2.03, 6.16, 36.48], [-4.34, 6.15, 36.52], [-8.01, 0.19, 35.33], [-10.31, 0.18, 35.3], [-11.04, 2.17, 34.32], [-5.03, 6.15, 34.29], [-1.39, 6.16, 34.2], [-7.34, -1.8, 34.32], [-2.12, 4.12, 33.2], [-4.4, 4.14, 33.25], [-7.87, -1.77, 32.04], [-10.28, -1.81, 32.08], [-11.21, 4.17, 31.5], [-5.22, 0.2, 31.06], [-1.4, 0.28, 30.88], [-7.5, 0.19, 30.93], [-2.29, 6.16, 30.66], [-4.4, 6.14, 30.18]], "relaxed_positions_A": [[-7.97, 0.0, 7.52], [-9.95, -1.99, 7.66], [-9.95, -1.99, 9.44], [-7.91, -1.97, 9.59], [-5.95, 4.03, 9.59], [-9.95, 1.99, 9.86], [-8.02, 1.97, 9.58], [-9.98, 3.93, 9.58], [-7.96, -0.0, 11.68], [-9.96, -1.99, 11.75], [-7.96, 3.98, 11.66], [-9.95, 1.99, 11.7], [-9.96, -1.99, 13.71], [-7.96, -1.99, 13.71], [-5.97, 3.98, 13.71], [-9.96, 1.99, 13.71], [-7.96, 1.99, 13.71], [-9.96, 3.98, 13.71], [-7.96, 0.0, 15.7], [-9.96, -1.99, 15.7], [-7.96, 3.98, 15.7], [-9.96, 1.99, 15.7], [-9.96, -1.99, 17.69], [-7.96, -1.99, 17.69], [-5.97, 3.98, 17.69], [-9.96, 1.99, 17.69], [-7.96, 1.99, 17.69], [-9.96, 3.98, 17.69], [-7.96, 0.0, 19.68], [-9.96, -1.99, 19.68], [-7.96, 3.98, 19.68], [-9.96, 1.99, 19.68], [-9.96, -1.99, 21.68], [-7.96, -1.99, 21.68], [-5.97, 3.98, 21.68], [-9.96, 1.99, 21.68], [-7.96, 1.99, 21.68], [-9.96, 3.98, 21.68], [-7.97, 0.01, 23.72], [-9.98, -1.99, 23.67], [-7.97, 3.97, 23.69], [-9.96, 1.99, 23.64], [-9.94, -1.99, 25.51], [-8.02, -2.01, 25.7], [-5.98, 3.93, 25.75], [-9.94, 2.01, 25.94], [-7.9, 2.01, 25.8], [-9.94, 4.04, 25.79], [-7.86, 3.9, 27.95], [-9.98, 2.0, 27.71], [-0.01, 0.0, 7.52], [-1.99, 5.97, 7.66], [-1.99, 5.97, 9.44], [-11.89, 2.01, 9.59], [-9.93, 0.05, 9.59], [-1.99, 1.99, 9.86], [-0.05, 1.97, 9.58], [-2.01, 3.93, 9.58], [-11.94, 3.98, 11.68], [-1.99, 5.97, 11.75], [-11.95, -0.0, 11.66], [-1.99, 1.99, 11.7], [-1.99, 5.97, 13.71], [-11.95, 1.99, 13.71], [-9.96, 0.0, 13.71], [-1.99, 1.99, 13.71], [0.0, 1.99, 13.71], [-1.99, 3.98, 13.71], [0.0, 0.0, 15.7], [-1.99, 5.97, 15.7], [0.0, 3.98, 15.7], [-1.99, 1.99, 15.7], [-1.99, 5.97, 17.69], [-11.95, 1.99, 17.69], [-9.96, 0.0, 17.69], [-1.99, 1.99, 17.69], [0.0, 1.99, 17.69], [-1.99, 3.98, 17.69], [0.0, 0.0, 19.68], [-1.99, 5.97, 19.68], [0.0, 3.98, 19.68], [-1.99, 1.99, 19.68], [-1.99, 5.97, 21.68], [-11.95, 1.99, 21.68], [-9.96, 0.0, 21.68], [-1.99, 1.99, 21.68], [0.0, 1.99, 21.68], [-1.99, 3.98, 21.68], [-11.93, 3.97, 23.73], [-1.99, 5.98, 23.68], [-11.93, 0.02, 23.71], [-1.99, 1.99, 23.72], [-1.99, 5.97, 25.53], [-0.06, 5.96, 25.79], [-9.98, -0.05, 25.79], [-1.98, 1.99, 25.86], [-11.91, -1.97, 25.78], [-1.96, 4.03, 25.78], [-11.87, 0.04, 27.79], [-1.91, 2.05, 27.74], [-3.99, 3.98, 7.52], [-5.97, 1.99, 7.66], [-5.97, 1.99, 9.44], [-3.93, 2.01, 9.59], [-1.97, 0.05, 9.59], [-5.97, 5.97, 9.86], [-4.04, 5.95, 9.58], [-6.0, -0.06, 9.58], [-3.98, 3.98, 11.68], [-5.97, 1.99, 11.75], [-3.98, -0.0, 11.66], [-5.97, 5.97, 11.7], [-5.97, 1.99, 13.71], [-3.98, 1.99, 13.71], [-1.99, 0.0, 13.71], [-5.97, 5.97, 13.71], [-3.98, 5.97, 13.71], [-5.97, 0.0, 13.71], [-3.98, 3.98, 15.7], [-5.97, 1.99, 15.7], [-3.98, 0.0, 15.7], [-5.97, 5.97, 15.7], [-5.97, 1.99, 17.69], [-3.98, 1.99, 17.69], [-1.99, 0.0, 17.69], [-5.97, 5.97, 17.69], [-3.98, 5.97, 17.69], [-5.97, 0.0, 17.69], [-3.98, 3.98, 19.68], [-5.97, 1.99, 19.68], [-3.98, 0.0, 19.68], [-5.97, 5.97, 19.68], [-5.97, 1.99, 21.68], [-3.98, 1.99, 21.68], [-1.99, 0.0, 21.68], [-5.97, 5.97, 21.68], [-3.98, 5.97, 21.68], [-5.97, 0.0, 21.68], [-3.99, 3.99, 23.72], [-5.96, 1.99, 23.68], [-3.99, -0.01, 23.7], [-5.97, 5.97, 23.62], [-5.97, 1.98, 25.53], [-4.0, 1.98, 25.8], [-2.01, -0.03, 25.81], [-5.99, 5.95, 25.88], [-3.93, 5.99, 25.79], [-5.94, 0.05, 25.74], [-4.1, -0.04, 27.71], [-6.1, -2.0, 27.64], [-8.43, 4.15, 47.84], [-10.49, 4.15, 48.47], [-11.22, -1.82, 47.47], [-5.17, 2.16, 46.78], [-1.55, 2.16, 47.38], [-7.34, 2.16, 47.35], [-1.87, 0.17, 46.31], [-4.3, 0.17, 46.21], [-8.14, 2.16, 45.05], [-10.41, 2.16, 45.13], [-11.02, 0.17, 44.04], [-5.05, 4.15, 43.99], [-1.38, 4.16, 44.01], [-7.36, 4.16, 44.08], [-2.05, 2.17, 42.99], [-4.35, 2.16, 43.02], [-8.02, 4.16, 41.84], [-10.33, 4.15, 41.81], [-11.01, -1.83, 40.77], [-5.03, 2.15, 40.8], [-1.36, 2.17, 40.77], [-7.34, 2.17, 40.8], [-2.05, 0.18, 39.73], [-4.35, 0.17, 39.76], [-8.02, 2.17, 38.58], [-10.33, 2.16, 38.55], [-11.01, 0.16, 37.51], [-5.03, 4.14, 37.54], [-1.36, 4.16, 37.51], [-7.34, 4.16, 37.53], [-2.05, 2.17, 36.47], [-4.35, 2.16, 36.5], [-8.02, 4.16, 35.32], [-10.33, 4.15, 35.28], [-11.0, -1.83, 34.29], [-5.06, 2.17, 34.29], [-1.36, 2.16, 34.23], [-7.36, 2.17, 34.3], [-2.14, 0.23, 33.16], [-4.41, 0.19, 33.25], [-7.89, 2.13, 32.02], [-10.31, 2.17, 32.07], [-11.17, 0.17, 31.52], [-5.21, 4.12, 30.96], [-1.37, 4.07, 30.84], [-7.5, 4.16, 31.02], [-2.41, 2.19, 29.56], [-4.62, 2.15, 29.89], [-8.43, 0.17, 47.84], [-10.49, 0.17, 48.47], [-11.22, 2.16, 47.47], [-5.17, 6.14, 46.78], [-1.55, 6.14, 47.38], [-7.34, -1.82, 47.35], [-1.87, 4.15, 46.31], [-4.3, 4.15, 46.21], [-8.14, -1.82, 45.05], [-10.41, -1.82, 45.13], [-11.02, 4.15, 44.04], [-5.05, 0.17, 43.99], [-1.38, 0.18, 44.01], [-7.36, 0.17, 44.08], [-2.05, 6.15, 42.99], [-4.35, 6.14, 43.02], [-8.02, 0.18, 41.84], [-10.33, 0.17, 41.81], [-11.01, 2.15, 40.77], [-5.03, 6.14, 40.8], [-1.36, 6.15, 40.77], [-7.34, -1.81, 40.8], [-2.05, 4.16, 39.73], [-4.35, 4.15, 39.76], [-8.02, -1.81, 38.58], [-10.33, -1.82, 38.55], [-11.01, 4.14, 37.51], [-5.03, 0.16, 37.54], [-1.36, 0.18, 37.51], [-7.34, 0.18, 37.53], [-2.05, 6.15, 36.47], [-4.35, 6.14, 36.5], [-8.02, 0.18, 35.32], [-10.33, 0.17, 35.28], [-11.04, 2.16, 34.3], [-5.04, 6.14, 34.27], [-1.4, 6.15, 34.18], [-7.35, -1.81, 34.31], [-2.14, 4.11, 33.19], [-4.41, 4.13, 33.23], [-7.87, -1.78, 32.03], [-10.28, -1.83, 32.06], [-11.19, 4.15, 31.46], [-5.23, 0.19, 31.01], [-1.4, 0.27, 30.86], [-7.51, 0.17, 30.9], [-2.29, 6.15, 30.63], [-4.4, 6.13, 30.14]], "largest_force_eV_per_A": 0.048}, "notes_on_the_results": {"warnings": ["KTaO₃'s bare levels, and so the dipole, are those of its partly filled plane, and may be far from a real surface's. So may the line-up, where the crystals hardly bond."]}, "run_times": ["structure search with the learned potential PET-MAD and D3 (246 atoms): 496 s on 16 vCPUs (AMD EPYC).", "r²SCAN+rVV10 potentials and edges of a bulk crystal in our DFT code, 2 runs (5 to 8 atoms): 4 to 7 s each on 16 vCPUs (AMD EPYC).", "HSE06 band edges of a bulk crystal in our DFT code, 2 runs (5 to 8 atoms): 6 to 20 s each on 16 vCPUs (AMD EPYC, Intel Xeon).", "r²SCAN+rVV10 relaxation of a slab in our DFT code, 3 runs (96 to 246 atoms): 73 to 1,184 s each on 16 vCPUs (Intel Xeon).", "r²SCAN+rVV10 single point of a slab in our DFT code (246 atoms): 324 s on 60 vCPUs (Intel Xeon).", "r²SCAN+rVV10 single point of a slab in our DFT code, 2 runs (96 to 150 atoms): 131 to 179 s each on 16 vCPUs (Intel Xeon)."]}